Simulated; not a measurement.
{"subject": "The ideal tensile strength of the Σ7 (321)[-111] symmetric tilt boundary of Al (fcc), with Cd in place of Al", "series": ["Tensile strength of the Σ7 (321)[-111] symmetric tilt boundary of Al (fcc) with guests, at 3.4 atoms per nm²", "Tensile strength of grain boundaries of Al (fcc) with Cd"], "method": "Plane-wave PAW DFT in VASP 6.6.1 (our patched build, which its runs name), at 0 K, without vibrations or spin–orbit coupling. A periodic bicrystal is stretched along its boundaries' normal, with its width held at the bulk's and no shear strain, and its atoms are relaxed at each step. The strength is the highest normal stress on that path. r²SCAN, PBEsol and RPBE each have a path of their own, on their own lattice and with their own random shaking. The cell is too small for a crack or a dislocation to start locally, so this is an ideal strength, far above a real one. The cell has 52 sites, is 4.9 Å across at its narrowest, and has two equivalent boundaries about 14 Å apart. Their starting form was proposed by a search on potentials, relaxed by DFT in our DFT code, and scaled to VASP's lattice. Strains count from that clean cell's height. Each boundary has one Cd atom for every 0.30 nm², started at the site that was lowest for it in a wider cell, though another may be lower at this coverage. Whether so much would gather there isn't tested. A large guest's path starts compressed, and that of a small one on a site may start stretched. The clean boundary is pulled in the same cell, which may be wider than its smallest repeat, and so weaker. The steps are of 3% strain, until the stress has fallen by a fifth, or for three steps after its highest. A bicrystal goes on past such a fall while it has slid more than it has opened, and for up to six steps after its highest while its stress is rising again. Two more, of 1.5% and 0.75%, then start from the highest point so far, and from any earlier peak that it fell a fifth from. Each step's start is shaken by 0.02 Å, and relaxed without symmetry, by an optimiser of ours, to 0.008 eV/Å, or until its stress is 30% under the highest. So a stress that is marked as not fully relaxed shows only where we stopped, and might have fallen to nothing. No test for saddles follows, and the highest point usually lies slightly past an instability. The datasets are Al and Cd, the cutoff is 450 eV, and the Gaussian smearing is 0.15 eV. The bicrystal's mesh is 7×9×2. Stresses are corrected for the basis's own (Pulay) stress, which was found from the bulk's energies, and is +0.0 GPa in r²SCAN. The k-points that are listed for the lattice's runs are counted before the crystal's symmetry reduced them. The paths have no spin.", "known_errors": "In our tests, other shaking and a finer k-mesh changed 15 strengths of six boundaries by a median 2%, but one by over 10% (Cu with Bi), and moved Cu's stresses before the peak by up to 9% of its strength, and Al's by about 5%. Merely rerunning an Ir boundary that rearranges changed its strength by up to 12%. Doubling the cell's narrow side lowered the strength of Mo's Σ5 (310) by 11%, and made the Σ3 (111) of Mo and W give way sooner too, but didn't change that of NiAl's Σ5 (310). A second code, our DFT code, with the unstretched cell's height and shear relaxed, gave seven r²SCAN strengths from 5% lower to 0.5% higher. ", "lab_check": "This sort passed its lab check, of the sign of a guest's effect in metals, but with no margin. By the median of two or three boundaries, r²SCAN had the right sign for 36 of 37 pairs of guest and metal that mechanical tests find embrittled, and for 4 of 6 that they find strengthened. Three of those six changes are within 2% of zero, and it wrongly has Th weaken Ir by about 30%. Two more pairs had too few values. Most of the measurements are loose, and the strengths' sizes are unchecked.", "doubts": ["Some of these results are doubtful; see the notes after them."], "the_clean_boundary": {"strain_percent_and_stress_GPa": {"r²SCAN": [[0.0], [6.0], [9.0, 7.1], [12.0, 8.4], [15.0, 9.4], [16.5, 9.4], [17.25, 6.2, "not fully relaxed"], [18.0, 6.5, "not fully relaxed"], [21.0, 6.0, "not fully relaxed"], [24.0, 6.3, "not fully relaxed"]], "PBEsol": [[0.0], [6.0], [9.0, 6.9], [12.0, 8.2], [15.0, 9.0], [18.0, 9.4], [18.75, 9.6], [19.5, 6.3, "not fully relaxed"], [21.0, 6.5, "not fully relaxed"]], "RPBE": [[0.0], [6.0], [9.0, 6.2], [12.0, 7.1], [15.0, 7.9], [15.75, 8.1], [16.5, 7.2], [18.0, 7.5], [21.0, 6.4], [24.0, 6.5], [27.0, 5.5, "not fully relaxed"]]}, "strength_GPa": {"r²SCAN": 9.4, "PBEsol": 9.6, "RPBE": 8.1}, "r²SCAN_at_the_highest_stress": {"mean_sideways_stress_GPa": 6.3, "shear_stress_on_the_plane_GPa": 0.0}, "r²SCAN_structures": {"most_stretched_bond": {"atoms": "Al–Al", "length_A": {"at_0_percent": 2.94, "at_the_highest_stress": 4.41}, "its_nearer_atom_from_a_boundary_A": 0.7}, "roomiest_hole": {"at_0_percent": {"radius_to_the_nearest_nucleus_A": 2.2, "that_atom's_first_distance_from_a_boundary_A": 1}, "at_the_highest_stress": {"radius_to_the_nearest_nucleus_A": 2.4, "that_atom's_first_distance_from_a_boundary_A": 2}, "at_24_percent_not_fully_relaxed": {"radius_to_the_nearest_nucleus_A": 3.4, "that_atom's_first_distance_from_a_boundary_A": 1}}, "largest_sideways_slip_between_neighbours_A": {"at_the_highest_stress": 0.7, "at_24_percent_not_fully_relaxed": 2.2}}}, "the_boundary_with_Cd": {"strain_percent_and_stress_GPa": {"r²SCAN": [[0.0, -1.4], [2.2], [6.0, 4.6], [9.0, 6.0], [12.0, 6.9], [12.75, 6.3], [13.5, 5.6], [15.0, "not fully relaxed"], [18.0, 6.0], [21.0, 6.9], [24.0, 4.1, "not fully relaxed"]], "PBEsol": [[0.0, -0.7], [2.4], [6.0, 4.6], [9.0, 6.2], [12.0, 7.4], [15.0, 8.0], [15.75, 6.4], [16.5, 5.3, "not fully relaxed"], [18.0, 6.1], [21.0, 6.9], [24.0, 5.3, "not fully relaxed"]], "RPBE": [[0.0, -1.0], [1.9], [6.0], [9.0, 5.0], [12.0, 5.0], [15.0, 5.9], [15.75, 6.1], [16.5, 4.1, "not fully relaxed"], [18.0, 4.6], [21.0, 5.3], [24.0, 3.9, "not fully relaxed"]]}, "strength_GPa": {"r²SCAN": 6.9, "PBEsol": 8.0, "RPBE": 6.1}, "r²SCAN_at_the_highest_stress": {"mean_sideways_stress_GPa": 4.4, "shear_stress_on_the_plane_GPa": 0.0}, "r²SCAN_structures": {"most_stretched_bond": {"atoms": "Al–Al", "length_A": {"at_0_percent": 3.0, "at_the_highest_stress": 4.4}, "its_nearer_atom_from_a_boundary_A": 0.6}, "roomiest_hole": {"at_0_percent": {"radius_to_the_nearest_nucleus_A": 2.2, "that_atom's_first_distance_from_a_boundary_A": 1}, "at_the_highest_stress": {"radius_to_the_nearest_nucleus_A": 2.3, "that_atom's_first_distance_from_a_boundary_A": 3}, "at_24_percent_not_fully_relaxed": {"radius_to_the_nearest_nucleus_A": 3.0, "that_atom's_first_distance_from_a_boundary_A": 1}}, "largest_sideways_slip_between_neighbours_A": {"at_the_highest_stress": 0.5, "at_24_percent_not_fully_relaxed": 2.9}}}, "result": {"strength_GPa": {"r²SCAN": 6.9, "PBEsol": 8.0, "RPBE": 6.1}, "change_from_the_clean_boundary_percent": {"r²SCAN": -26.9, "PBEsol": -16.8, "RPBE": -24.9}, "agreement": "The methods span 24% of the highest strength. In r²SCAN, PBEsol and RPBE it's weaker than the clean boundary. In RPBE a boundary rearranged before its highest stress, so that comparison is less sure."}, "structure": {"about": "The bicrystal at its highest stress, relaxed in r²SCAN, in Cartesian Å. Its boundaries began near 0.5 and 0.0 of its height.", "cell": [[4.606, 4.308, 0.0], [-2.303, 4.308, 0.0], [0.0, 0.0, 32.028]], "atoms": ["Al 1.20 4.44 0.76", "Al 1.34 1.73 1.40", "Al 3.68 4.77 2.34", "Al 1.43 6.33 2.99", "Al 1.37 3.56 3.59", "Al -0.93 5.10 4.14", "Al 3.67 6.65 4.71", "Al 3.67 3.88 5.25", "Al 1.36 5.41 5.84", "Al 1.36 2.63 6.41", "Al -0.94 4.17 6.99", "Al 3.66 5.70 7.54", "Al 1.35 7.24 8.11", "Al 1.35 4.47 8.68", "Al 1.35 1.70 9.24", "Al -0.96 3.23 9.82", "Al 3.64 4.76 10.37", "Al 1.34 6.31 10.95", "Al 1.33 3.54 11.50", "Al -0.97 5.07 12.07", "Al 3.64 6.61 12.68", "Al 3.62 3.83 13.21", "Al 1.35 5.39 13.82", "Al 1.34 2.61 14.34", "Al -0.99 4.14 14.90", "Al 1.10 4.18 16.78", "Al 0.97 6.89 17.42", "Al -1.37 3.86 18.37", "Al 0.88 2.30 19.01", "Al 0.94 5.07 19.61", "Al 3.24 3.53 20.15", "Al -1.36 1.98 20.72", "Al -1.36 4.75 21.27", "Al 0.94 3.22 21.86", "Al 0.94 6.00 22.43", "Al 3.25 4.46 23.01", "Al -1.35 2.93 23.56", "Al 0.96 1.39 24.12", "Al 0.96 4.16 24.70", "Al 0.96 6.93 25.26", "Al 3.26 5.41 25.83", "Al -1.34 3.87 26.39", "Al 0.97 2.33 26.96", "Al 0.98 5.09 27.52", "Al 3.27 3.56 28.09", "Al -1.33 2.02 28.70", "Al -1.31 4.80 29.23", "Al 0.96 3.24 29.84", "Al 0.97 6.02 30.35", "Al 3.30 4.50 30.92", "Cd 3.79 5.65 16.38", "Cd -1.47 2.97 0.36"]}, "notes_on_the_results": {"doubts": ["In RPBE, the boundary with Cd left its starting form before its highest stress, as neighbours slid by over 1 Å, so that is a rearranged structure's."]}, "run_times": ["r²SCAN stresses of the perfect crystal, for its lattice, in VASP (1 atoms): 55 s on 16 vCPUs (AMD EPYC).", "PBEsol stresses of the perfect crystal, for its lattice, in VASP (1 atoms): 21 s on 16 vCPUs (AMD EPYC).", "RPBE stresses of the perfect crystal, for its lattice, in VASP (1 atoms): 25 s on 16 vCPUs (Intel Xeon).", "r²SCAN relaxation in VASP, 22 runs (52 atoms): 1,129 to 23,429 s each on 32 vCPUs (AMD EPYC, Intel Xeon).", "PBEsol relaxation in VASP, 21 runs (52 atoms): 575 to 4,347 s each on 32 vCPUs (AMD EPYC, Intel Xeon).", "RPBE relaxation in VASP, 23 runs (52 atoms): 629 to 3,467 s each on 32 vCPUs (AMD EPYC, Intel Xeon)."]}